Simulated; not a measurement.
{"series": "Single impacts of Ar on chlorinated monoclinic HfO₂(-111), with 2.3 terminal Cl and 6.9 bridging Cl per nm², along the normal, aimed at a point 0.1 Å from the middle of the widest gap between the top atoms", "what_changes": "the impact's energy", "about": "These values are gathered from the members' own records, and the series may have further members that aren't given here. A pair of members is compared in the methods that have both. The methods disagree on it if two put it in opposite orders, each by more than any stated margin, and it's otherwise too close to tell if one is within that margin. Signs are counted likewise. A percentage is null where the mean size is within the margin. Agreement between methods doesn't show that they're right.", "quantities": [{"quantity": "the share of its energy that the projectile takes away, in %", "methods_and_checks": ["Each value is from one trajectory of a neutral atom into a slab at rest, by Born–Oppenheimer dynamics in VASP in the functional that is named. It hasn't been checked against measurements. The periodic cells are small, which can change what leaves and the damage. Such cells were tested against much larger ones with Ar, on a learned potential. Where either cell lost an atom off its top, both lost as many in about 70%. The counts of broken bonds differed by 28% of their mean. Bonds are judged by distance."], "members": [{"member": "15 eV", "note": "In r²SCAN: The Ar is reflected, and keeps 1.68 eV (11.2% of its energy). Nothing else leaves within 342 fs. No bond is left broken or new. Its own record lists a doubt.", "r²SCAN": 11.2}, {"member": "25 eV", "note": "In r²SCAN: The Ar is reflected, and keeps 2.24 eV (9.0% of its energy). Nothing else leaves within 555 fs. Once relaxed, atoms of the slab that have moved by over 1 Å: 3 Cl and 3 O (the deepest began 1.5 Å beneath the host's top), of which 1 took a like atom's place. The furthest move is 2.77 Å. Bonds between its remaining atoms that are broken: 5 Hf–O and 4 Hf–Cl. New ones: 4 Hf–O and 2 Hf–Cl (2.02 to 3.37 Å). Its own record lists a doubt.", "r²SCAN": 9.0}, {"member": "50 eV", "note": "In r²SCAN: The Ar hasn't left by the end, when it's 0.9 Å beneath the host's top, with 0.4 eV of kinetic energy. Once relaxed it lies 0.9 Å beneath the host's top, 2.46 Å from the nearest O. Nothing leaves within 337 fs. Once relaxed, atoms of the slab that have moved by over 1 Å: 1 Hf, 1 Cl and 5 O (the deepest began 4.8 Å beneath the host's top), of which 4 took a like atom's place. The furthest move is 3.55 Å. Bonds between its remaining atoms that are broken: 12 Hf–O. New ones: 10 Hf–O (1.99 to 2.37 Å). Its own record lists a doubt."}]}, {"quantity": "the projectile's greatest depth beneath the host's highest atom, in Å", "methods_and_checks": ["Each value is from one trajectory of a neutral atom into a slab at rest, by Born–Oppenheimer dynamics in VASP in the functional that is named. It hasn't been checked against measurements."], "members": [{"member": "15 eV", "note": "Its own record lists a doubt.", "r²SCAN": -0.86}, {"member": "25 eV", "note": "Its own record lists a doubt.", "r²SCAN": -0.28}, {"member": "50 eV", "note": "Its own record lists a doubt.", "r²SCAN": 3.61}]}, {"quantity": "the greatest kinetic energy of any of the slab's atoms, in eV", "methods_and_checks": ["Each value is from one trajectory of a neutral atom into a slab at rest, by Born–Oppenheimer dynamics in VASP in the functional that is named. It hasn't been checked against measurements."], "members": [{"member": "15 eV", "note": "Its own record lists a doubt.", "r²SCAN": 2.55}, {"member": "25 eV", "note": "Its own record lists a doubt.", "r²SCAN": 7.75}, {"member": "50 eV", "note": "Its own record lists a doubt.", "r²SCAN": 21.55}]}, {"quantity": "the potential energy at the step with the greatest force on the projectile, in eV", "methods_and_checks": ["Single points in VASP on structures from one r²SCAN trajectory for each member, counted from the slab at rest and the projectile far away. All the methods share those structures, and what an impact leaves is partly chance, so their agreement doesn't make a jump between members a trend. No such energy has been checked against a measurement."], "members": [{"member": "15 eV", "note": "Its own record lists a doubt.", "r²SCAN": 8.71, "r²SCAN+rVV10": 8.44, "PBEsol": 7.88, "RPBE": 9.62}, {"member": "25 eV", "note": "Its own record lists a doubt.", "r²SCAN": 12.51, "r²SCAN+rVV10": 12.24, "PBEsol": 11.47, "RPBE": 13.35}, {"member": "50 eV", "note": "Its own record lists a doubt.", "r²SCAN": 20.1, "r²SCAN+rVV10": 19.83, "PBEsol": 18.68, "RPBE": 20.8}], "agreement": {"margin": 0.2, "all methods": {"on_each_member's_sign": {"agree": 3, "disagree": 0}, "on_each_pair's_order": {"agree": 3, "disagree": 0}}, "r²SCAN+rVV10 against r²SCAN": {"on_each_member's_sign": {"agree": 3, "disagree": 0}, "on_each_pair's_order": {"agree": 3, "disagree": 0}, "mean_difference": -0.27, "mean_absolute_difference_as_percent_of_the_mean_size": 2.0, "mean_absolute_difference_in_changes_between_members_as_percent_of_their_mean_size": 0.0}, "PBEsol against r²SCAN": {"on_each_member's_sign": {"agree": 3, "disagree": 0}, "on_each_pair's_order": {"agree": 3, "disagree": 0}, "mean_difference": -1.1, "mean_absolute_difference_as_percent_of_the_mean_size": 8.0, "mean_absolute_difference_in_changes_between_members_as_percent_of_their_mean_size": 5.2}, "RPBE against r²SCAN": {"on_each_member's_sign": {"agree": 3, "disagree": 0}, "on_each_pair's_order": {"agree": 3, "disagree": 0}, "mean_difference": 0.817, "mean_absolute_difference_as_percent_of_the_mean_size": 5.9, "mean_absolute_difference_in_changes_between_members_as_percent_of_their_mean_size": 1.8}}}, {"quantity": "the lasting energy of the relaxed slab and of all that left it, in eV", "methods_and_checks": ["Single points in VASP on structures from one r²SCAN trajectory for each member, counted from the slab at rest and the projectile far away. All the methods share those structures, and what an impact leaves is partly chance, so their agreement doesn't make a jump between members a trend. No such energy has been checked against a measurement. The periodic cells are small, which can change what leaves and the damage. Such cells were tested against much larger ones with Ar, on a learned potential. Where either cell lost an atom off its top, both lost as many in about 70%. The counts of broken bonds differed by 28% of their mean. Bonds are judged by distance."], "members": [{"member": "15 eV", "note": "No bond is left broken or new. Its own record lists a doubt."}, {"member": "25 eV", "note": "Its own record lists a doubt.", "r²SCAN": 2.25, "r²SCAN+rVV10": 2.32, "PBEsol": 2.05, "RPBE": 1.95}, {"member": "50 eV", "note": "Its own record lists a doubt.", "r²SCAN": 6.28, "r²SCAN+rVV10": 6.2, "PBEsol": 5.92, "RPBE": 6.25}], "agreement": {"margin": 0.3, "all methods": {"on_each_member's_sign": {"agree": 2, "disagree": 0}, "on_each_pair's_order": {"agree": 1, "disagree": 0}}, "r²SCAN+rVV10 against r²SCAN": {"on_each_member's_sign": {"agree": 2, "disagree": 0}, "on_each_pair's_order": {"agree": 1, "disagree": 0}, "mean_difference": -0.005, "mean_absolute_difference_as_percent_of_the_mean_size": 1.8, "mean_absolute_difference_in_changes_between_members_as_percent_of_their_mean_size": 3.7}, "PBEsol against r²SCAN": {"on_each_member's_sign": {"agree": 2, "disagree": 0}, "on_each_pair's_order": {"agree": 1, "disagree": 0}, "mean_difference": -0.28, "mean_absolute_difference_as_percent_of_the_mean_size": 6.6, "mean_absolute_difference_in_changes_between_members_as_percent_of_their_mean_size": 4.0}, "RPBE against r²SCAN": {"on_each_member's_sign": {"agree": 2, "disagree": 0}, "on_each_pair's_order": {"agree": 1, "disagree": 0}, "mean_difference": -0.165, "mean_absolute_difference_as_percent_of_the_mean_size": 3.9, "mean_absolute_difference_in_changes_between_members_as_percent_of_their_mean_size": 6.7}}}]}